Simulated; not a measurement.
{"series": "Diffusion of V along interfaces of Ru (hcp)", "what_changes": "the liner or cap", "about": "These values are gathered from the members' own records, and the series may have further members that aren't given here. A pair of members is compared in the methods that have both. The methods disagree on it if two put it in opposite orders, each by more than any stated margin, and it's otherwise too close to tell if one is within that margin. Signs are counted likewise. A percentage is null where the mean size is within the margin. Agreement between methods doesn't show that they're right.", "quantities": [{"quantity": "activation energy in the easiest direction, in eV", "methods_and_checks": ["r²SCAN forms and saddles in the DFT code, from a learned potential's search, with the other methods as single points on those structures, scaled to their own lattices. They're at 0 K, with one defect in a small periodic cell. Each activation energy counts from the lowest state in its own cell, so an interface that binds the mover can have a higher one than the crystal and still carry more. H, B, C, N and O were made to travel only as interstitials. Guests weren't tried inside the liner or cap. This sort missed its lab check, of activation energies along wires' interfaces. Differences between liners or caps were off by 0.39 eV, or 128% of their measured size. Real liners and caps are often amorphous, and ours are crystals."], "members": [{"member": "coincidence interface of Ru(0001) with Ti-terminated TiN(111)", "r²SCAN": 4.09, "PBEsol": 4.37, "RPBE": 3.85}, {"member": "coincidence interface of Ru(0001) with β-Si3N4(0001)", "r²SCAN": 3.08, "PBEsol": 3.21, "RPBE": 2.94}], "agreement": {"margin": 0.05, "all methods": {"on_each_member's_sign": {"agree": 2, "disagree": 0}, "on_each_pair's_order": {"agree": 1, "disagree": 0}}, "PBEsol against r²SCAN": {"on_each_member's_sign": {"agree": 2, "disagree": 0}, "on_each_pair's_order": {"agree": 1, "disagree": 0}, "mean_difference": 0.205, "mean_absolute_difference_as_percent_of_the_mean_size": 5.7, "mean_absolute_difference_in_changes_between_members_as_percent_of_their_mean_size": 14.9}, "RPBE against r²SCAN": {"on_each_member's_sign": {"agree": 2, "disagree": 0}, "on_each_pair's_order": {"agree": 1, "disagree": 0}, "mean_difference": -0.19, "mean_absolute_difference_as_percent_of_the_mean_size": 5.3, "mean_absolute_difference_in_changes_between_members_as_percent_of_their_mean_size": 9.9}}}, {"quantity": "segregation energy of the lowest state, in eV (negative where it's bound)", "methods_and_checks": ["r²SCAN forms and saddles in the DFT code, from a learned potential's search, with the other methods as single points on those structures, scaled to their own lattices. They're at 0 K, with one defect in a small periodic cell. Each activation energy counts from the lowest state in its own cell, so an interface that binds the mover can have a higher one than the crystal and still carry more. H, B, C, N and O were made to travel only as interstitials. Guests weren't tried inside the liner or cap. This sort missed its lab check, of activation energies along wires' interfaces. Differences between liners or caps were off by 0.39 eV, or 128% of their measured size. Real liners and caps are often amorphous, and ours are crystals."], "members": [{"member": "coincidence interface of Ru(0001) with Ti-terminated TiN(111)", "r²SCAN": -0.13, "PBEsol": -0.13, "RPBE": -0.11}, {"member": "coincidence interface of Ru(0001) with β-Si3N4(0001)", "r²SCAN": -0.63, "PBEsol": -0.6, "RPBE": -0.58}], "agreement": {"margin": 0.05, "all methods": {"on_each_member's_sign": {"agree": 2, "disagree": 0}, "on_each_pair's_order": {"agree": 1, "disagree": 0}}, "PBEsol against r²SCAN": {"on_each_member's_sign": {"agree": 2, "disagree": 0}, "on_each_pair's_order": {"agree": 1, "disagree": 0}, "mean_difference": 0.015, "mean_absolute_difference_as_percent_of_the_mean_size": 3.9, "mean_absolute_difference_in_changes_between_members_as_percent_of_their_mean_size": 6.0}, "RPBE against r²SCAN": {"on_each_member's_sign": {"agree": 2, "disagree": 0}, "on_each_pair's_order": {"agree": 1, "disagree": 0}, "mean_difference": 0.035, "mean_absolute_difference_as_percent_of_the_mean_size": 9.2, "mean_absolute_difference_in_changes_between_members_as_percent_of_their_mean_size": 6.0}}}, {"quantity": "activation energy in the easiest direction less the perfect crystal's, in eV", "methods_and_checks": ["r²SCAN forms and saddles in the DFT code, from a learned potential's search, with the other methods as single points on those structures, scaled to their own lattices. They're at 0 K, with one defect in a small periodic cell. Each activation energy counts from the lowest state in its own cell, so an interface that binds the mover can have a higher one than the crystal and still carry more. H, B, C, N and O were made to travel only as interstitials. Guests weren't tried inside the liner or cap. This sort missed its lab check, of activation energies along wires' interfaces. Differences between liners or caps were off by 0.39 eV, or 128% of their measured size. Real liners and caps are often amorphous, and ours are crystals."], "members": [{"member": "coincidence interface of Ru(0001) with Ti-terminated TiN(111)", "r²SCAN": -0.87, "PBEsol": -0.88, "RPBE": -0.79}, {"member": "coincidence interface of Ru(0001) with β-Si3N4(0001)", "r²SCAN": -1.88, "PBEsol": -2.05, "RPBE": -1.7}], "agreement": {"margin": 0.05, "all methods": {"on_each_member's_sign": {"agree": 2, "disagree": 0}, "on_each_pair's_order": {"agree": 1, "disagree": 0}}, "PBEsol against r²SCAN": {"on_each_member's_sign": {"agree": 2, "disagree": 0}, "on_each_pair's_order": {"agree": 1, "disagree": 0}, "mean_difference": -0.09, "mean_absolute_difference_as_percent_of_the_mean_size": 6.5, "mean_absolute_difference_in_changes_between_members_as_percent_of_their_mean_size": 15.8}, "RPBE against r²SCAN": {"on_each_member's_sign": {"agree": 2, "disagree": 0}, "on_each_pair's_order": {"agree": 1, "disagree": 0}, "mean_difference": 0.13, "mean_absolute_difference_as_percent_of_the_mean_size": 9.5, "mean_absolute_difference_in_changes_between_members_as_percent_of_their_mean_size": 9.9}}}, {"quantity": "activation energy of that mover's dilute flux in the easiest direction less the perfect crystal's, in eV (with the segregation energy counted)", "methods_and_checks": ["r²SCAN forms and saddles in the DFT code, from a learned potential's search, with the other methods as single points on those structures, scaled to their own lattices. They're at 0 K, with one defect in a small periodic cell. Each activation energy counts from the lowest state in its own cell, so an interface that binds the mover can have a higher one than the crystal and still carry more. H, B, C, N and O were made to travel only as interstitials. Guests weren't tried inside the liner or cap. This sort missed its lab check, of activation energies along wires' interfaces. Differences between liners or caps were off by 0.39 eV, or 128% of their measured size. Real liners and caps are often amorphous, and ours are crystals."], "members": [{"member": "coincidence interface of Ru(0001) with Ti-terminated TiN(111)", "r²SCAN": -0.99, "PBEsol": -1.01, "RPBE": -0.9}, {"member": "coincidence interface of Ru(0001) with β-Si3N4(0001)", "r²SCAN": -2.51, "PBEsol": -2.65, "RPBE": -2.29}], "agreement": {"margin": 0.05, "all methods": {"on_each_member's_sign": {"agree": 2, "disagree": 0}, "on_each_pair's_order": {"agree": 1, "disagree": 0}}, "PBEsol against r²SCAN": {"on_each_member's_sign": {"agree": 2, "disagree": 0}, "on_each_pair's_order": {"agree": 1, "disagree": 0}, "mean_difference": -0.08, "mean_absolute_difference_as_percent_of_the_mean_size": 4.6, "mean_absolute_difference_in_changes_between_members_as_percent_of_their_mean_size": 7.9}, "RPBE against r²SCAN": {"on_each_member's_sign": {"agree": 2, "disagree": 0}, "on_each_pair's_order": {"agree": 1, "disagree": 0}, "mean_difference": 0.155, "mean_absolute_difference_as_percent_of_the_mean_size": 8.9, "mean_absolute_difference_in_changes_between_members_as_percent_of_their_mean_size": 8.6}}}]}